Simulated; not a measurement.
{"series": "Diffusion of O along the Σ11 (113)[1-10] symmetric tilt boundary of metals", "what_changes": "the host", "about": "These values are gathered from the members' own records, and the series may have further members that aren't given here. A pair of members is compared in the methods that have both. The methods disagree on it if two put it in opposite orders, each by more than any stated margin, and it's otherwise too close to tell if one is within that margin. Signs are counted likewise. A percentage is null where the mean size is within the margin. Agreement between methods doesn't show that they're right.", "quantities": [{"quantity": "activation energy in the easiest direction, in eV", "methods_and_checks": [{"for": ["Al (fcc)", "Cu (fcc)", "Mo (bcc)", "Rh (fcc)", "Ag (fcc)", "W (bcc)", "Ir (fcc)", "Au (fcc)"], "about": "r²SCAN forms and saddles in the DFT code, from a learned potential's search, with the other methods as single points on those structures, scaled to their own lattices. They're at 0 K, with one defect in a small periodic cell. Each activation energy counts from the lowest state in its own cell, so a boundary that binds the mover can have a higher one than the crystal and still carry more. H, B, C, N and O were made to travel only as interstitials. This sort missed its lab check, of activation energies in metals. Differences between guests in one metal were off by 0.41 eV, or 148% of their measured size. Differences between metals' self-diffusion were off by 0.50 eV, or 54% of their measured size. Most guests' measurements are of the triple product, which includes segregation, and were compared with the route's top over the guest in the perfect crystal. The median of three of our higher-energy boundaries stood for a polycrystal. Each was taken in its easiest direction, though a real polycrystal needs the harder ones too."}, {"for": ["Co (fcc)"], "about": "Each activation energy counts from the lowest state in its own cell, so a boundary that binds the mover can have a higher one than the crystal and still carry more. H, B, C, N and O were made to travel only as interstitials. This sort missed its lab check, of activation energies in metals. Differences between guests in one metal were off by 0.41 eV, or 148% of their measured size. Differences between metals' self-diffusion were off by 0.50 eV, or 54% of their measured size. Most guests' measurements are of the triple product, which includes segregation, and were compared with the route's top over the guest in the perfect crystal. The median of three of our higher-energy boundaries stood for a polycrystal. Each was taken in its easiest direction, though a real polycrystal needs the harder ones too."}], "members": [{"member": "Al (fcc)", "r²SCAN": 0.75, "PBEsol": 0.69, "RPBE": 0.64}, {"member": "Co (fcc)"}, {"member": "Cu (fcc)", "r²SCAN": 0.74, "PBEsol": 0.76, "RPBE": 0.59}, {"member": "Mo (bcc)", "r²SCAN": 0.66, "PBEsol": 0.65, "RPBE": 0.57}, {"member": "Rh (fcc)", "r²SCAN": 0.75, "PBEsol": 0.73, "RPBE": 0.57}, {"member": "Ag (fcc)", "note": "For O as an interstitial, at the boundary: at its highest point along [1-10] the two sides have sheared by 0.5 Å, which one defect couldn't do to a wide boundary, so that barrier may depend on the cell's width.", "r²SCAN": 0.71, "PBEsol": 0.81, "RPBE": 0.58}, {"member": "W (bcc)", "r²SCAN": 0.61, "PBEsol": 0.57, "RPBE": 0.55}, {"member": "Ir (fcc)", "r²SCAN": 1.94, "PBEsol": 1.6, "RPBE": 1.78}, {"member": "Au (fcc)", "r²SCAN": 0.5, "PBEsol": 0.56, "RPBE": 0.4}]}, {"quantity": "segregation energy of the lowest state, in eV (negative where it's bound)", "methods_and_checks": [{"for": ["Al (fcc)", "Cu (fcc)", "Mo (bcc)", "Rh (fcc)", "Ag (fcc)", "W (bcc)", "Ir (fcc)", "Au (fcc)"], "about": "r²SCAN forms and saddles in the DFT code, from a learned potential's search, with the other methods as single points on those structures, scaled to their own lattices. They're at 0 K, with one defect in a small periodic cell. Each activation energy counts from the lowest state in its own cell, so a boundary that binds the mover can have a higher one than the crystal and still carry more. H, B, C, N and O were made to travel only as interstitials. This sort missed its lab check, of activation energies in metals. Differences between guests in one metal were off by 0.41 eV, or 148% of their measured size. Differences between metals' self-diffusion were off by 0.50 eV, or 54% of their measured size. Most guests' measurements are of the triple product, which includes segregation, and were compared with the route's top over the guest in the perfect crystal. The median of three of our higher-energy boundaries stood for a polycrystal. Each was taken in its easiest direction, though a real polycrystal needs the harder ones too."}, {"for": ["Co (fcc)"], "about": "Each activation energy counts from the lowest state in its own cell, so a boundary that binds the mover can have a higher one than the crystal and still carry more. H, B, C, N and O were made to travel only as interstitials. This sort missed its lab check, of activation energies in metals. Differences between guests in one metal were off by 0.41 eV, or 148% of their measured size. Differences between metals' self-diffusion were off by 0.50 eV, or 54% of their measured size. Most guests' measurements are of the triple product, which includes segregation, and were compared with the route's top over the guest in the perfect crystal. The median of three of our higher-energy boundaries stood for a polycrystal. Each was taken in its easiest direction, though a real polycrystal needs the harder ones too."}], "members": [{"member": "Al (fcc)", "r²SCAN": -0.11, "PBEsol": -0.08, "RPBE": -0.09}, {"member": "Co (fcc)"}, {"member": "Cu (fcc)", "r²SCAN": -0.69, "PBEsol": -0.73, "RPBE": -0.57}, {"member": "Mo (bcc)", "note": "For O as an interstitial, in the perfect crystal: its path is nearly flat, and in r²SCAN, PBEsol and RPBE the point that the search took for its top lies under its lowest form, so the energies count from that point, and the barrier is the size of their difference.", "r²SCAN": -2.5, "PBEsol": -2.4, "RPBE": -2.26}, {"member": "Rh (fcc)", "r²SCAN": -0.63, "PBEsol": -0.71, "RPBE": -0.55}, {"member": "Ag (fcc)", "note": "For O as an interstitial, at the boundary: at its highest point along [1-10] the two sides have sheared by 0.5 Å, which one defect couldn't do to a wide boundary, so that barrier may depend on the cell's width.", "r²SCAN": -0.48, "PBEsol": -0.63, "RPBE": -0.4}, {"member": "W (bcc)", "r²SCAN": -3.18, "PBEsol": -2.99, "RPBE": -2.92}, {"member": "Ir (fcc)", "r²SCAN": -0.61, "PBEsol": -0.71, "RPBE": -0.64}, {"member": "Au (fcc)", "r²SCAN": -0.32, "PBEsol": -0.43, "RPBE": -0.2}]}, {"quantity": "activation energy in the easiest direction less the perfect crystal's, in eV", "methods_and_checks": [{"for": ["Al (fcc)", "Cu (fcc)", "Mo (bcc)", "Rh (fcc)", "Ag (fcc)", "W (bcc)", "Ir (fcc)", "Au (fcc)"], "about": "r²SCAN forms and saddles in the DFT code, from a learned potential's search, with the other methods as single points on those structures, scaled to their own lattices. They're at 0 K, with one defect in a small periodic cell. Each activation energy counts from the lowest state in its own cell, so a boundary that binds the mover can have a higher one than the crystal and still carry more. H, B, C, N and O were made to travel only as interstitials. This sort missed its lab check, of activation energies in metals. Differences between guests in one metal were off by 0.41 eV, or 148% of their measured size. Differences between metals' self-diffusion were off by 0.50 eV, or 54% of their measured size. Most guests' measurements are of the triple product, which includes segregation, and were compared with the route's top over the guest in the perfect crystal. The median of three of our higher-energy boundaries stood for a polycrystal. Each was taken in its easiest direction, though a real polycrystal needs the harder ones too."}, {"for": ["Co (fcc)"], "about": "Each activation energy counts from the lowest state in its own cell, so a boundary that binds the mover can have a higher one than the crystal and still carry more. H, B, C, N and O were made to travel only as interstitials. This sort missed its lab check, of activation energies in metals. Differences between guests in one metal were off by 0.41 eV, or 148% of their measured size. Differences between metals' self-diffusion were off by 0.50 eV, or 54% of their measured size. Most guests' measurements are of the triple product, which includes segregation, and were compared with the route's top over the guest in the perfect crystal. The median of three of our higher-energy boundaries stood for a polycrystal. Each was taken in its easiest direction, though a real polycrystal needs the harder ones too."}], "members": [{"member": "Al (fcc)", "r²SCAN": -0.49, "PBEsol": -0.35, "RPBE": -0.37}, {"member": "Co (fcc)"}, {"member": "Cu (fcc)", "r²SCAN": 0.14, "PBEsol": 0.19, "RPBE": 0.13}, {"member": "Mo (bcc)", "note": "For O as an interstitial, in the perfect crystal: its path is nearly flat, and in r²SCAN, PBEsol and RPBE the point that the search took for its top lies under its lowest form, so the energies count from that point, and the barrier is the size of their difference.", "r²SCAN": 0.64, "PBEsol": 0.58, "RPBE": 0.47}, {"member": "Rh (fcc)", "r²SCAN": -0.77, "PBEsol": -0.75, "RPBE": -0.77}, {"member": "Ag (fcc)", "note": "For O as an interstitial, at the boundary: at its highest point along [1-10] the two sides have sheared by 0.5 Å, which one defect couldn't do to a wide boundary, so that barrier may depend on the cell's width.", "r²SCAN": 0.24, "PBEsol": 0.33, "RPBE": 0.22}, {"member": "W (bcc)", "r²SCAN": 0.44, "PBEsol": 0.37, "RPBE": 0.34}, {"member": "Ir (fcc)", "r²SCAN": -0.92, "PBEsol": -1.05, "RPBE": -0.85}, {"member": "Au (fcc)", "r²SCAN": -0.07, "PBEsol": -0.07, "RPBE": -0.17}]}, {"quantity": "activation energy of that mover's dilute flux in the easiest direction less the perfect crystal's, in eV (with the segregation energy counted)", "methods_and_checks": [{"for": ["Al (fcc)", "Cu (fcc)", "Mo (bcc)", "Rh (fcc)", "Ag (fcc)", "W (bcc)", "Ir (fcc)", "Au (fcc)"], "about": "r²SCAN forms and saddles in the DFT code, from a learned potential's search, with the other methods as single points on those structures, scaled to their own lattices. They're at 0 K, with one defect in a small periodic cell. Each activation energy counts from the lowest state in its own cell, so a boundary that binds the mover can have a higher one than the crystal and still carry more. H, B, C, N and O were made to travel only as interstitials. This sort missed its lab check, of activation energies in metals. Differences between guests in one metal were off by 0.41 eV, or 148% of their measured size. Differences between metals' self-diffusion were off by 0.50 eV, or 54% of their measured size. Most guests' measurements are of the triple product, which includes segregation, and were compared with the route's top over the guest in the perfect crystal. The median of three of our higher-energy boundaries stood for a polycrystal. Each was taken in its easiest direction, though a real polycrystal needs the harder ones too."}, {"for": ["Co (fcc)"], "about": "Each activation energy counts from the lowest state in its own cell, so a boundary that binds the mover can have a higher one than the crystal and still carry more. H, B, C, N and O were made to travel only as interstitials. This sort missed its lab check, of activation energies in metals. Differences between guests in one metal were off by 0.41 eV, or 148% of their measured size. Differences between metals' self-diffusion were off by 0.50 eV, or 54% of their measured size. Most guests' measurements are of the triple product, which includes segregation, and were compared with the route's top over the guest in the perfect crystal. The median of three of our higher-energy boundaries stood for a polycrystal. Each was taken in its easiest direction, though a real polycrystal needs the harder ones too."}], "members": [{"member": "Al (fcc)", "r²SCAN": -0.6, "PBEsol": -0.43, "RPBE": -0.46}, {"member": "Co (fcc)"}, {"member": "Cu (fcc)", "r²SCAN": -0.54, "PBEsol": -0.54, "RPBE": -0.44}, {"member": "Mo (bcc)", "note": "For O as an interstitial, in the perfect crystal: its path is nearly flat, and in r²SCAN, PBEsol and RPBE the point that the search took for its top lies under its lowest form, so the energies count from that point, and the barrier is the size of their difference.", "r²SCAN": -1.86, "PBEsol": -1.82, "RPBE": -1.79}, {"member": "Rh (fcc)", "r²SCAN": -1.41, "PBEsol": -1.46, "RPBE": -1.32}, {"member": "Ag (fcc)", "note": "For O as an interstitial, at the boundary: at its highest point along [1-10] the two sides have sheared by 0.5 Å, which one defect couldn't do to a wide boundary, so that barrier may depend on the cell's width.", "r²SCAN": -0.24, "PBEsol": -0.3, "RPBE": -0.18}, {"member": "W (bcc)", "r²SCAN": -2.74, "PBEsol": -2.62, "RPBE": -2.58}, {"member": "Ir (fcc)", "r²SCAN": -1.53, "PBEsol": -1.77, "RPBE": -1.49}, {"member": "Au (fcc)", "r²SCAN": -0.39, "PBEsol": -0.5, "RPBE": -0.36}]}]}